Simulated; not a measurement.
{"material": "P6/mmm TiB₂(10-11) on F-43m GaSb(110)", "family": "metals on semiconductors and insulators", "design": {"substrate": "GaSb", "film": "TiB2", "fit": 1}, "method": "One abrupt interface between two stoichiometric slabs in vacuum, at 0 K, with the film strained to the substrate. Indices are on the axes of each space group's standard setting. Each crystal was relaxed beforehand in r²SCAN+rVV10 in VASP. The learned potential PET-MAD ranked its faces and endings, and with D3 chose the arrangement, and but for magnetic metals and some other magnets set the film's thinning and inner displacements and each slab's far face, which DFT holds as they are. r²SCAN+rVV10 in our DFT code (PAW, 480 eV, dipole correction) relaxed up to 6 Å on each side of the interface, and the same atoms of each slab alone, for up to three pairs of endings. The values are those of the pair with the highest work of separation less the cost of its two cuts, which is the potential's less what the bare slabs gain in DFT. Band edges are those of the unstrained bulk crystals in HSE06, plus any spin–orbit shift from r²SCAN in VASP, lined up by the atoms' potentials in each slab's middle, and followed to the interface along any field there.", "check_against_measurements": {"summary": "The barriers were compared with published measurements on 249 pairs, whatever face was measured and with a pair's two barriers related by its measured gap, and were 0.45 eV off for electrons and 0.53 for holes (root mean square), with the largest misses on wide gaps. Their differences between two substrates under one metal beat predicting none, though for electrons only narrowly without the gaps of over 5 eV, but those between two metals on one substrate didn't: they were 0.44 eV off against 0.38, though 70% of those measured at 0.2 eV or more had the right sign. The works were compared with those of 62 pairs, mostly from liquid drops on ceramics or glass and then raised by 28% (the median by which the solid metals' calculated surface energies exceed their liquids' measured surface tensions), and were 0.76 J/m² too high on average, most of all on nitrides, SiC and diamond, and their differences were worse than predicting none (1.04 against 0.54 J/m²). The dipole is unchecked. Where two metals' barriers were calculated to differ by 0.65 eV or more, the measured difference was typically a third of that, so a ranking of metals is the calculation's, and may not hold in real contacts. The 25 electron barriers that were calculated at 0.6 eV or less, with 1.5 eV or more for holes, were 0.5 eV too low on average. About a fifth of the library was added after this comparison: most of its magnets, ordered alloys and semimetals, every crystal of over 24 atoms, and those with Pr, Nd or a noble gas. Eleven electron barriers with those metals, seven of them Cr's, were then 0.77 eV off, or 0.43 without Cr on BN, which was 2.2 eV too low. Three more were stopped unfinished.", "properties": {"electron barrier": {"bar": "missed, with an error in a change of substrate of 0.63 eV, against a bar of 0.40 and 1.31 for predicting no change", "least_change_taken_as_resolved": "0.65 eV"}, "hole barrier": {"bar": "missed, with an error in a change of substrate of 0.80 eV, against a bar of 0.40 and 1.71 for predicting no change", "least_change_taken_as_resolved": "0.8 eV"}}, "failed": {"a barrier's change between two metals on one substrate": "an error of 0.44 eV, against a bar of 0.40 and 0.38 for predicting no change", "work of separation": "an error in a change of 1.04 J/m², against a bar of 0.45 and 0.54 for predicting no change"}}, "known_limit": "Against measurements of liquid metals on crystals with a gap, this method's works of separation did worse than predicting no change. They are those of ideal, clean faces, and can be many times the measured ones, above all on diamond, SiC and nitrides. Our DFT code often warns that a k-mesh, which is shifted off Γ, lacks the crystal's symmetry. For 107 bulk crystals with that warning, the HSE06 gaps were within 0.1 eV of VASP's. Its effect on the slabs is untested.", "warnings": ["Nothing tests how far the two crystals would react in time, or whether this interface could be grown. Other faces, endings or oxygen contents can give very different values."], "substrate": {"formula": "GaSb", "space_group": "F-43m", "lattice_lengths_A": [6.11, 6.11, 6.11], "face": "(110)", "cells_in_the_ending": 1, "outer_planes_before_relaxing": "GaSb, GaSb at 2.2 Å", "on_the_relaxed_bare_face": "each element's outermost atom lies at a depth of 0.0 Å for Sb and 0.8 Å for Ga", "hse06_gap_eV": 0.61, "r2scan_rvv10_gap_without_spin_orbit_coupling_eV": 0.49, "spin_orbit_coupling_included": true, "bare_ionisation_energy_eV": 4.56, "bare_electron_affinity_eV": 3.95}, "film": {"formula": "TiB2", "space_group": "P6/mmm", "lattice_lengths_A": [3.026, 3.026, 3.219], "face": "(10-11)", "cells_in_the_ending": 1, "outer_planes_before_relaxing": "B, Ti at 0.3 Å, B at 0.7 Å, B at 2.0 Å", "on_the_relaxed_bare_face": "each element's outermost atom lies at a depth of 0.0 Å for B and 0.3 Å for Ti", "note": "The lattice lengths are the unstrained crystal's, and the bare levels the strained film's.", "bare_work_function_eV": 4.57}, "fit": "4 cells of TiB₂(10-11) on 2 of GaSb(110), with [1-210] along [001], in 52.8 Å² and 116 atoms; the film is strained by +4.1% and +0.9% in the plane and −0.4% along its normal", "values": {"electron_barrier_eV": 0.34, "hole_barrier_eV": 0.28, "work_of_separation_J_per_m2": 1.61, "shortest_distance_across_A": 2.08, "interface_dipole_eV": 0.29}, "standard_errors": {}, "definitions": {"electron_barrier_eV": "The substrate's conduction edge less the Fermi level.", "hole_barrier_eV": "The Fermi level less the substrate's valence edge.", "work_of_separation_J_per_m2": "The energy to part the interface into two relaxed slabs, with the film still strained.", "shortest_distance_across_A": "The shortest distance between an atom of the substrate and one of the film.", "interface_dipole_eV": "How far joining raises the film's levels against the substrate's, from where a common vacuum level puts them."}, "search": ["the learned potential PET-MAD, with D3's dispersion, relaxed 32 placings, and has a work of separation of 1.85 J/m² for this one", "GaSb ends, before relaxing and in one cell of its face, in GaSb, GaSb at 2.2 Å", "TiB₂ ends, before relaxing and in one cell of its face, in B, Ti at 0.3 Å, B at 0.7 Å, B at 2.0 Å"], "other_endings": [], "bonding": "shortest distance across 2.08 Å (B–Ga, the film's atom first); contacts within 1.17 times their covalent radii and 0.7 Å of both atoms' shortest: B–Ga 5.7 per nm² at 2.08–2.36 Å, B–Sb 3.8 per nm² at 2.34–2.39 Å, Ti–Sb 5.7 per nm² at 2.71–2.97 Å, Ti–Ga 3.8 per nm² at 2.77–2.81 Å", "structure": {"cell_A": [[0.0, 6.11, 0.0], [-8.64, 0.0, 0.0], [0.0, 0.0, 48.0]], "symbols": "Ga Sb Ga Sb Ga Sb Ga Sb Ga Sb Ga Sb Ga Sb Ga Sb Ga Sb Ga Sb Ga Sb Ga Sb Ga Sb Ga Sb Ga Sb Ga Sb Ga Sb Ga Sb Ga Sb Ga Sb Ga Sb Ga Sb B Ti B B Ti B B Ti B B Ti B B Ti B B Ti B B Ti B B Ti B B Ti B B Ti B B Ti B B Ti B B Ti B B Ti B B Ti B B Ti B B Ti B B Ti B B Ti B B Ti B B Ti B B Ti B B Ti B B Ti B", "substrate_atoms": 44, "positions_from_the_learned_potential_A": [[-0.01, 0.46, 7.55], [-2.17, 1.74, 6.77], [-2.16, 3.03, 9.11], [-8.64, 4.57, 9.24], [-4.32, 0.01, 11.38], [-2.16, 1.55, 11.35], [-2.16, 3.05, 13.53], [-4.32, 4.58, 13.53], [-4.32, 0.0, 15.69], [-2.16, 1.53, 15.69], [-2.16, 3.05, 17.85], [-4.32, 4.58, 17.85], [-4.32, 0.0, 20.01], [-2.16, 1.53, 20.01], [-2.16, 3.05, 22.17], [-4.32, 4.58, 22.17], [-4.36, 0.01, 24.32], [-2.16, 1.47, 24.3], [-2.19, 3.19, 26.26], [-4.34, 4.63, 26.51], [-4.21, 5.45, 29.09], [-1.92, 2.08, 28.61], [-4.33, 0.46, 7.55], [-6.49, 1.74, 6.77], [-6.48, 3.03, 9.11], [-4.32, 4.57, 9.24], [-8.64, 0.01, 11.38], [-6.48, 1.55, 11.35], [-6.48, 3.05, 13.53], [0.0, 4.58, 13.53], [0.0, 0.0, 15.69], [-6.48, 1.53, 15.69], [-6.48, 3.05, 17.85], [0.0, 4.58, 17.85], [0.0, 0.0, 20.01], [-6.48, 1.53, 20.01], [-6.48, 3.05, 22.17], [0.0, 4.58, 22.17], [-8.6, 6.1, 24.33], [-6.49, 1.56, 24.34], [-6.45, 3.03, 26.56], [-8.63, 4.58, 26.48], [-0.28, 6.06, 28.68], [-6.4, 1.13, 28.56], [-4.56, 0.96, 41.23], [-2.82, 5.55, 40.94], [-5.22, 5.55, 40.78], [-6.35, 5.55, 39.32], [-4.48, 0.96, 38.95], [-6.93, 0.96, 38.65], [-3.74, 5.55, 37.28], [-6.19, 5.55, 36.96], [-4.32, 0.96, 36.62], [-5.46, 0.96, 35.27], [-3.59, 5.55, 34.94], [-6.04, 5.55, 34.61], [-2.86, 0.97, 33.25], [-5.32, 0.98, 32.93], [-3.43, 5.55, 32.59], [-4.64, 5.55, 31.29], [-2.72, 0.91, 30.93], [-5.15, 1.0, 30.59], [-0.24, 2.49, 41.23], [-7.14, 0.96, 40.94], [-0.9, 0.97, 40.78], [-2.03, 0.96, 39.32], [-0.16, 2.49, 38.95], [-2.61, 2.49, 38.65], [-8.06, 0.96, 37.28], [-1.87, 0.96, 36.96], [-8.64, 2.49, 36.62], [-1.14, 2.49, 35.27], [-7.91, 0.97, 34.95], [-1.72, 0.97, 34.61], [-7.18, 2.49, 33.26], [-1.0, 2.49, 32.93], [-7.76, 0.97, 32.59], [-0.26, 0.97, 31.24], [-7.01, 2.51, 30.97], [-0.78, 2.49, 30.59], [-4.56, 4.02, 41.23], [-2.82, 2.49, 40.94], [-5.22, 2.49, 40.78], [-6.35, 2.49, 39.32], [-4.48, 4.02, 38.95], [-6.93, 4.02, 38.65], [-3.74, 2.49, 37.28], [-6.19, 2.49, 36.96], [-4.32, 4.02, 36.62], [-5.46, 4.02, 35.27], [-3.59, 2.49, 34.94], [-6.04, 2.49, 34.62], [-2.86, 4.01, 33.24], [-5.31, 4.02, 32.93], [-3.45, 2.49, 32.57], [-4.57, 2.52, 31.16], [-2.7, 4.02, 30.91], [-5.19, 4.03, 30.59], [-0.24, 5.55, 41.23], [-7.14, 4.02, 40.94], [-0.9, 4.02, 40.78], [-2.03, 4.02, 39.32], [-0.16, 5.55, 38.95], [-2.61, 5.55, 38.65], [-8.06, 4.02, 37.28], [-1.87, 4.02, 36.96], [-8.64, 5.55, 36.62], [-1.14, 5.55, 35.27], [-7.91, 4.02, 34.94], [-1.72, 4.02, 34.6], [-7.19, 5.55, 33.26], [-0.99, 5.55, 32.92], [-7.76, 4.02, 32.6], [-0.23, 4.01, 31.18], [-7.02, 5.54, 30.92], [-0.79, 5.53, 30.62]], "relaxed_positions_A": [[-0.01, 0.46, 7.55], [-2.17, 1.74, 6.77], [-2.16, 3.03, 9.11], [-8.64, 4.57, 9.24], [-4.32, 0.01, 11.38], [-2.16, 1.55, 11.35], [-2.16, 3.05, 13.53], [-4.32, 4.58, 13.53], [-4.32, 0.0, 15.69], [-2.16, 1.53, 15.69], [-2.16, 3.05, 17.85], [-4.32, 4.58, 17.85], [-4.32, 0.0, 20.01], [-2.16, 1.53, 20.01], [-2.16, 3.05, 22.17], [-4.32, 4.58, 22.17], [-4.37, 0.01, 24.33], [-2.14, 1.45, 24.29], [-2.13, 3.18, 26.23], [-4.29, 4.62, 26.52], [-4.14, 5.49, 29.06], [-1.97, 2.1, 28.62], [-4.33, 0.46, 7.55], [-6.49, 1.74, 6.77], [-6.48, 3.03, 9.11], [-4.32, 4.57, 9.24], [-8.64, 0.01, 11.38], [-6.48, 1.55, 11.35], [-6.48, 3.05, 13.53], [0.0, 4.58, 13.53], [0.0, 0.0, 15.69], [-6.48, 1.53, 15.69], [-6.48, 3.05, 17.85], [0.0, 4.58, 17.85], [0.0, 0.0, 20.01], [-6.48, 1.53, 20.01], [-6.48, 3.05, 22.17], [0.0, 4.58, 22.17], [-8.56, 6.1, 24.33], [-6.47, 1.58, 24.36], [-6.4, 3.02, 26.61], [-8.59, 4.57, 26.49], [-0.33, 6.07, 28.65], [-6.42, 1.08, 28.56], [-4.6, 0.97, 41.23], [-2.86, 5.55, 40.94], [-5.26, 5.55, 40.78], [-6.39, 5.55, 39.32], [-4.52, 0.97, 38.95], [-6.97, 0.97, 38.65], [-3.78, 5.55, 37.28], [-6.23, 5.55, 36.96], [-4.36, 0.97, 36.62], [-5.51, 0.97, 35.27], [-3.62, 5.55, 34.93], [-6.07, 5.55, 34.61], [-2.89, 0.97, 33.25], [-5.33, 0.98, 32.92], [-3.46, 5.55, 32.57], [-4.64, 5.56, 31.25], [-2.72, 0.91, 30.93], [-5.15, 1.0, 30.58], [-0.28, 2.5, 41.23], [-7.18, 0.97, 40.94], [-0.94, 0.97, 40.78], [-2.07, 0.97, 39.32], [-0.2, 2.5, 38.95], [-2.65, 2.5, 38.65], [-8.1, 0.97, 37.28], [-1.91, 0.97, 36.96], [-8.68, 2.5, 36.62], [-1.19, 2.5, 35.27], [-7.95, 0.97, 34.94], [-1.75, 0.97, 34.61], [-7.2, 2.5, 33.25], [-1.02, 2.49, 32.91], [-7.77, 0.98, 32.58], [-0.26, 0.98, 31.24], [-7.01, 2.53, 30.95], [-0.76, 2.49, 30.58], [-4.6, 4.03, 41.23], [-2.86, 2.5, 40.94], [-5.26, 2.5, 40.78], [-6.39, 2.5, 39.32], [-4.52, 4.02, 38.95], [-6.97, 4.02, 38.65], [-3.78, 2.5, 37.28], [-6.23, 2.5, 36.96], [-4.36, 4.03, 36.62], [-5.51, 4.03, 35.27], [-3.61, 2.49, 34.93], [-6.07, 2.5, 34.61], [-2.88, 4.02, 33.22], [-5.32, 4.02, 32.93], [-3.46, 2.49, 32.55], [-4.58, 2.52, 31.15], [-2.71, 4.01, 30.92], [-5.2, 4.03, 30.59], [-0.28, 5.55, 41.23], [-7.18, 4.03, 40.94], [-0.94, 4.03, 40.78], [-2.07, 4.03, 39.32], [-0.2, 5.55, 38.95], [-2.65, 5.55, 38.65], [-8.1, 4.03, 37.28], [-1.91, 4.03, 36.96], [-8.68, 5.55, 36.62], [-1.19, 5.55, 35.27], [-7.94, 4.03, 34.94], [-1.75, 4.02, 34.6], [-7.2, 5.55, 33.25], [-1.0, 5.55, 32.9], [-7.78, 4.02, 32.59], [-0.24, 4.01, 31.17], [-7.03, 5.53, 30.94], [-0.79, 5.53, 30.61]], "largest_force_eV_per_A": 0.021}, "run_times": ["structure search with the learned potential PET-MAD and D3 (116 atoms): 122 s on 16 vCPUs (Intel Xeon).", "r²SCAN+rVV10 potentials and edges of a bulk crystal in our DFT code (2 atoms): 4 s on 16 vCPUs (AMD EPYC).", "HSE06 band edges of a bulk crystal in our DFT code (2 atoms): 8 s on 16 vCPUs (AMD EPYC).", "r²SCAN+rVV10 relaxation of a slab in our DFT code, 3 runs (44 to 116 atoms): 61 to 281 s each on 16 vCPUs (Intel Xeon).", "r²SCAN+rVV10 single point of a slab in our DFT code, 3 runs (44 to 116 atoms): 47 to 244 s each on 16 vCPUs (Intel Xeon)."]}